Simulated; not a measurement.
{"formula": "HgCdAt4", "space_group": "P-4m2", "property": "relaxed structure and formation energy", "method": {"name": "r²SCAN+rVV10", "program": "our DFT code", "known_error": "On layered crystals in our tests, it missed measured formation enthalpies by 0.08 eV per atom and volumes by 1.9% on average."}, "notes": ["A learned potential took the relaxation's first steps, and DFT finished it. No distortion of lower symmetry was looked for, except any that an order of spins or orbitals brings, so the crystal may be unstable against one.", "The values with spin–orbit coupling rest on a further run, with no atom moved. All the others leave it out. In our tests on six compounds, our DFT code and VASP differed by 0.01 eV per atom on average in the coupling's effect on the formation energy.", "The hull is built from a list of measured and predicted phases of these elements, in the same method. Most of those were relaxed by a learned potential and then loosely by DFT, which in a few left the potential's cell as it was.", "A label such as At1 counts that element's sites, in the structure's order.", "Our list of phases has no other structure of this formula, so none was compared.", "Nearly all the compounds of At from which the hull is built are copies of like elements' compounds, so a missing competing phase is likelier than usual.", "Spin–orbit coupling, left out unless a result names it, is strong in At. In our r²SCAN tests it raised four astatides' formation energies by 0.2 eV per At atom, lowered KAtF₄'s by as much, and narrowed the astatides' gaps by up to 0.9 eV.", "Astatine has no stable isotope, so this crystal is radioactive.", "Its two gaps alone don't show whether spin–orbit coupling has inverted the bands.", "Without spin–orbit coupling, a narrow gap in r²SCAN+rVV10 of a compound of Sb, Te, Hg or Tl can be too wide as well as too narrow.", "With spin–orbit coupling a gap in r²SCAN+rVV10 is usually too narrow, unless the bands are inverted, so it needn't be nearer the real one than the gap without."], "structure": {"cell": {"a": 4.492, "c": 12.872}, "sites": [["Hg", "1a", 0, 0, 0], ["Cd", "1c", 0.5, 0.5, 0.5], ["At", "2g", 0, 0.5, 0.1433], ["At", "2g", 0, 0.5, 0.6418]], "relaxed_in": "r²SCAN+rVV10", "before_relaxation": {"source": "a guess, made by putting other elements into another crystal's structure, with its cell estimated from like compounds, by learned potentials and a fit to DFT's volumes", "space_group": "P-4m2", "cell": {"a": 4.5, "c": 13.247}, "sites": [["Hg", "1a", 0, 0, 0], ["Cd", "1c", 0.5, 0.5, 0.5], ["At", "2g", 0, 0.5, 0.1423], ["At", "2g", 0, 0.5, 0.6411]]}}, "values": {"formation_energy_eV_per_atom": -0.348, "energy_above_hull_meV_per_atom": 13, "band_gap_eV": 1.03, "gap_is_direct": true, "least_direct_gap_eV": 1.03, "density_g_per_cm3": 7.37, "volume_Å3_per_atom": 43.29, "magnetic_order": "none", "formation_energy_with_spin_orbit_eV_per_atom": -0.282, "band_gap_with_spin_orbit_eV": 0.26, "least_direct_gap_with_spin_orbit_eV": 0.26, "dimensions_of_bonding": 2, "is_polar": false, "nearest_neighbours_Å": {"Cd–At": 2.89, "Hg–At": 2.91}, "neighbours": {"Hg": "4 At at 2.91 Å [HgAt₄ tetrahedron, angles 101 to 114°]", "Cd": "4 At at 2.89 Å [CdAt₄ tetrahedron, angles 102 to 113°]", "At1": "2 Hg at 2.91 Å (101° apart)", "At2": "2 Cd at 2.89 Å (102° apart)"}, "lowest_mixture_of_other_formulas": [{"formula": "CdAt2", "space_group": "R-3m", "share_of_atoms": 0.5, "formation_energy_eV_per_atom": -0.52, "structure_is_by_analogy": true}, {"formula": "HgAt2", "space_group": "P4_2/nmc", "share_of_atoms": 0.5, "formation_energy_eV_per_atom": -0.202, "structure_is_by_analogy": true}], "energy_above_that_mixture_meV_per_atom": 13}, "notes_on_the_results": {"notes": ["The strongest bonds, judged by their lengths, form layers, and the shortest contact between those is At–At at 4.21 Å.", "The formation energy is relative to solid Hg, hcp Cd and solid At₂ (a calculated form, as the solid has never been made).", "The relaxed crystal is itself among the listed phases, one built by analogy with a form of HgCdI₄.", "No moments survive from a start with parallel spins.", "The band gap is direct, at Γ."]}, "run_times": {"relaxation_and_ground_state": ["The learned potential PET-MAD, first guess at the structure, which DFT may not use (6 atoms): 17 s on 4 vCPUs (AMD EPYC).", "Our DFT code, r²SCAN+rVV10 single point, 2 runs (6 atoms, 32 k-points): 24 s and 26 s (spin-polarised) on 4 vCPUs (Intel Xeon).", "Our DFT code, r²SCAN+rVV10 relaxation, 2 runs (6 atoms): 44 s (144 k-points, 2 steps) and 4.7 min (100 k-points, 26 steps) on 4 vCPUs (AMD EPYC).", "Our DFT code, r²SCAN+rVV10 single point with band energies, 2 runs (6 atoms, 32 k-points): 26 s (bands at 3 k-points) and 35 s (bands at 42 k-points) on 4 vCPUs (Intel Xeon).", "Our DFT code, r²SCAN+rVV10+SOC single point with band energies (6 atoms, 32 k-points, bands at 8 k-points): 73 s on 4 vCPUs (AMD EPYC).", "Our DFT code, r²SCAN+rVV10+SOC single point with band energies (6 atoms, 32 k-points, with a search for the band edges over many further k-points): 2.9 min on 16 vCPUs (Intel Xeon).", "Together these used 81 vCPU-minutes."]}}